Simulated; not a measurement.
{"formula": "Ca2LaNbO6", "space_group": "Pc", "property": "effective masses", "method": {"name": "r²SCAN without spin–orbit coupling or phonons, as the bare bands' conductivity masses, averaged over each edge's carriers at 300 K", "program": "The DFT code and BoltzTraP2 26.3.1", "known_error": "We have no test on bands as narrow as its holes', whose masses depend strongly on the functional, and whose real carriers often hop as small polarons, while in our tests the electrons' masses of 12 semiconductors were 8% off HSE06's."}, "notes": ["A carrier's mass is the harmonic mean over directions.", "The distance to the next band is the least at one k-point, among the states within 0.1 eV of the edge.", "Coordinates of k are in the reciprocal axes of the conventional cell.", "The remaining notes are on the crystal's structure and ground state.", "In a wide-gap oxide of Ti, V, Nb, Ta, Mo or W, the gap in r²SCAN is typically 0 to 15% below the measured edge of absorption, by our tests."], "structure": {"cell": {"a": 5.658, "b": 5.903, "c": 9.924, "beta": 124.66}, "sites": [["Ca", "2a", 0, 0.1942, 0], ["Ca", "2a", 0.2284, 0.2478, 0.7461], ["La", "2a", 0.461, 0.3036, 0.4913], ["Nb", "2a", 0.7265, 0.2474, 0.2437], ["O", "2a", 0.0674, 0.0676, 0.2998], ["O", "2a", 0.3893, 0.4273, 0.1934], ["O", "2a", 0.4823, 0.0314, 0.6762], ["O", "2a", 0.617, 0.2978, 0.0165], ["O", "2a", 0.8454, 0.1949, 0.4751], ["O", "2a", 0.9694, 0.4706, 0.8139]], "relaxed_in": "r²SCAN", "starting_structure": "a guess, made by putting other elements into another crystal's structure, and relaxing or resizing it with learned potentials"}, "values": {"electron_mass_mₑ": 1.9, "electron_masses_by_direction_mₑ": {"along b": 1.4, "at 18° from the normal to the bc plane": 2.2, "at 18° from c": 2.3}, "electron_density_of_states_mass_mₑ": 1.8, "effective_density_of_conduction_states_at_300_K_per_cm3": 5.8e+19, "conduction_bottom_at": "Γ", "distance_to_the_next_conduction_band_eV": 0.11, "hole_mass_mₑ": 4.7, "hole_masses_by_direction_mₑ": {"at 6° from [10−1]": 3.2, "along b": 4.6, "at 25° from the normal to the bc plane": 9.6}, "hole_density_of_states_mass_mₑ": 5.7, "effective_density_of_valence_states_at_300_K_per_cm3": 3.4e+20, "valence_top_at": "near k = (0.06, 0.5, 0.14)", "distance_to_the_next_valence_band_eV": 0.0}, "ground_state": {"method": "r²SCAN", "program": "dft", "energy_above_hull_meV_per_atom": 0, "magnetic_order": "none"}, "run_times": {"this_property": ["r²SCAN single point with band energies, 5 runs (20 atoms, 36 k-points): from 14 s (bands at 63 k-points) to 48 s (bands at 320 k-points) on 16 vCPUs (AMD EPYC), summing to 2.5 min.", "r²SCAN single point with band energies (20 atoms, 36 k-points, bands at 1 k-point): 13 s on 4 vCPUs (AMD EPYC).", "BoltzTraP2, band interpolation and Boltzmann transport (20 atoms, 11 bands, 484 irreducible k-points): 7 s on 4 vCPUs (Intel Xeon).", "Together these used 42 vCPU-minutes."]}}